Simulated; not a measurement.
{"series": "The 180° wall on (10-10), the zigzag inversion boundary IDB*, in AlN with about 33% of its Al replaced, in arrangement 1", "what_changes": "the guests", "about": "These values are gathered from the members' own records, and the series may have further members that aren't given here. A pair of members is compared in the methods that have both. The methods disagree on it if two put it in opposite orders, each by more than any stated margin, and it's otherwise too close to tell if one is within that margin. Signs are counted likewise. A percentage is null where the mean size is within the margin. Agreement between methods doesn't show that they're right.", "quantities": [{"quantity": "the wall's energy, in mJ/m²", "methods_and_checks": ["Plane-wave PAW DFT at 0 K in the DFT code. The structures are r²SCAN+rVV10's, and the other methods are single points on those, scaled to their own lattices. No directly measured wall energy was found to check these against."], "members": [{"member": "Ca and Hf in the ratio 1:1", "r²SCAN+rVV10": 141.0, "r²SCAN": 135.0, "PBEsol": 131.0, "LDA": 138.0, "HSE06": 133.0}, {"member": "Ca and Si in the ratio 1:1", "r²SCAN+rVV10": 158.0, "r²SCAN": 151.0, "PBEsol": 148.0, "LDA": 156.0, "HSE06": 150.0}, {"member": "Ga", "r²SCAN+rVV10": 292.0, "r²SCAN": 278.0, "PBEsol": 281.0, "LDA": 298.0, "HSE06": 277.0}, {"member": "Gd", "note": "As those two cells relaxed, 1 of their 108 rows moved by over a third of a reversal, so the walls aren't all flat.", "r²SCAN+rVV10": 108.0, "r²SCAN": 100.0, "PBEsol": 94.0, "LDA": 101.0, "HSE06": 96.0}, {"member": "Lu", "r²SCAN+rVV10": 162.0, "r²SCAN": 154.0, "PBEsol": 151.0, "LDA": 160.0, "HSE06": 152.0}, {"member": "Mg and Hf in the ratio 1:1", "r²SCAN+rVV10": 179.0, "r²SCAN": 171.0, "PBEsol": 170.0, "LDA": 179.0, "HSE06": 167.0}, {"member": "Mg and Si in the ratio 1:1", "r²SCAN+rVV10": 223.0, "r²SCAN": 213.0, "PBEsol": 218.0, "LDA": 230.0, "HSE06": 214.0}, {"member": "Mg and Ta in the ratio 2:1", "note": "As those two cells relaxed, 1 of their 108 rows moved by over a third of a reversal, so the walls aren't all flat.", "r²SCAN+rVV10": 206.0, "r²SCAN": 197.0, "PBEsol": 196.0, "LDA": 206.0, "HSE06": 195.0}, {"member": "Mg and Ti in the ratio 1:1", "r²SCAN+rVV10": 193.0, "r²SCAN": 184.0, "PBEsol": 184.0, "LDA": 194.0, "HSE06": 182.0}, {"member": "Mg and Zr in the ratio 1:1", "r²SCAN+rVV10": 171.0, "r²SCAN": 164.0, "PBEsol": 162.0, "LDA": 170.0, "HSE06": 159.0}, {"member": "Sc", "r²SCAN+rVV10": 170.0, "r²SCAN": 162.0, "PBEsol": 158.0, "LDA": 166.0, "HSE06": 159.0}, {"member": "Sc and Ga in the ratio 1:1", "r²SCAN+rVV10": 216.0, "r²SCAN": 206.0, "PBEsol": 205.0, "LDA": 216.0, "HSE06": 203.0}, {"member": "Sc and Y in the ratio 1:1", "r²SCAN+rVV10": 158.0, "r²SCAN": 150.0, "PBEsol": 143.0, "LDA": 152.0, "HSE06": 146.0}, {"member": "Y", "r²SCAN+rVV10": 131.0, "r²SCAN": 124.0, "PBEsol": 119.0, "LDA": 127.0, "HSE06": 119.0}, {"member": "Yb", "r²SCAN+rVV10": 155.0, "r²SCAN": 147.0, "PBEsol": 145.0, "LDA": 153.0, "HSE06": 145.0}, {"member": "Zn and Hf in the ratio 1:1", "r²SCAN+rVV10": 193.0, "r²SCAN": 184.0, "PBEsol": 182.0, "LDA": 194.0, "HSE06": 179.0}, {"member": "Zn and Ti in the ratio 1:1", "r²SCAN+rVV10": 206.0, "r²SCAN": 196.0, "PBEsol": 195.0, "LDA": 206.0, "HSE06": 191.0}], "agreement": {"margin": 10.0, "all methods": {"on_each_member's_sign": {"agree": 17, "disagree": 0}, "on_each_pair's_order": {"agree": 116, "disagree": 0, "too_close_to_tell": 20}}, "r²SCAN against r²SCAN+rVV10": {"on_each_member's_sign": {"agree": 17, "disagree": 0}, "on_each_pair's_order": {"agree": 119, "disagree": 0, "too_close_to_tell": 17}, "mean_difference": -8.59, "mean_absolute_difference_as_percent_of_the_mean_size": 4.8, "mean_absolute_difference_in_changes_between_members_as_percent_of_their_mean_size": 4.0}, "PBEsol against r²SCAN+rVV10": {"on_each_member's_sign": {"agree": 17, "disagree": 0}, "on_each_pair's_order": {"agree": 118, "disagree": 0, "too_close_to_tell": 18}, "mean_difference": -10.6, "mean_absolute_difference_as_percent_of_the_mean_size": 5.9, "mean_absolute_difference_in_changes_between_members_as_percent_of_their_mean_size": 5.0}, "LDA against r²SCAN+rVV10": {"on_each_member's_sign": {"agree": 17, "disagree": 0}, "on_each_pair's_order": {"agree": 118, "disagree": 0, "too_close_to_tell": 18}, "mean_difference": -0.941, "mean_absolute_difference_as_percent_of_the_mean_size": 1.5, "mean_absolute_difference_in_changes_between_members_as_percent_of_their_mean_size": 8.6}, "HSE06 against r²SCAN+rVV10": {"on_each_member's_sign": {"agree": 17, "disagree": 0}, "on_each_pair's_order": {"agree": 116, "disagree": 0, "too_close_to_tell": 20}, "mean_difference": -11.5, "mean_absolute_difference_as_percent_of_the_mean_size": 6.4, "mean_absolute_difference_in_changes_between_members_as_percent_of_their_mean_size": 5.1}}}, {"quantity": "the mean barrier to one step of the wall, in mJ/m²", "methods_and_checks": ["Plane-wave PAW DFT at 0 K in the DFT code. The structures are r²SCAN+rVV10's, and the other methods are single points on those, scaled to their own lattices. These barriers are for a periodic cell, and none has been checked against a measurement. In AlN eight defects' effects on one changed by 100% of their mean size, on average, in a cell of twice the area. The wall was held flat, so that all the rows of atoms in one plane reverse together. A wall that moves row by row meets lower barriers."], "members": [{"member": "Ca and Hf in the ratio 1:1", "r²SCAN+rVV10": 379.0, "r²SCAN": 378.0, "PBEsol": 345.0, "LDA": 358.0, "HSE06": 373.0}, {"member": "Ca and Si in the ratio 1:1", "note": "Band 1 passes a form that lies at least 886 meV below both its ends (22% of its height), which the values leave out.", "r²SCAN+rVV10": 558.0}, {"member": "Ga", "r²SCAN+rVV10": 586.0, "r²SCAN": 585.0, "PBEsol": 539.0, "LDA": 567.0, "HSE06": 583.0}, {"member": "Gd", "note": "As those two cells relaxed, 1 of their 108 rows moved by over a third of a reversal, so the walls aren't all flat.", "r²SCAN+rVV10": 380.0, "r²SCAN": 377.0, "PBEsol": 342.0, "LDA": 359.0, "HSE06": 371.0}, {"member": "Lu", "r²SCAN+rVV10": 374.0, "r²SCAN": 376.0, "PBEsol": 337.0, "LDA": 352.0, "HSE06": 375.0}, {"member": "Mg and Hf in the ratio 1:1", "r²SCAN+rVV10": 314.0, "r²SCAN": 314.0, "PBEsol": 286.0, "LDA": 298.0, "HSE06": 308.0}, {"member": "Mg and Si in the ratio 1:1", "r²SCAN+rVV10": 602.0, "r²SCAN": 602.0, "PBEsol": 547.0, "LDA": 571.0, "HSE06": 599.0}, {"member": "Mg and Ta in the ratio 2:1", "note": "As those two cells relaxed, 1 of their 108 rows moved by over a third of a reversal, so the walls aren't all flat.", "r²SCAN+rVV10": 317.0, "r²SCAN": 318.0, "PBEsol": 289.0, "LDA": 300.0, "HSE06": 310.0}, {"member": "Mg and Ti in the ratio 1:1", "r²SCAN+rVV10": 375.0, "r²SCAN": 376.0, "PBEsol": 342.0, "LDA": 356.0, "HSE06": 373.0}, {"member": "Mg and Zr in the ratio 1:1", "r²SCAN+rVV10": 307.0, "r²SCAN": 307.0, "PBEsol": 278.0, "LDA": 290.0, "HSE06": 299.0}, {"member": "Sc", "r²SCAN+rVV10": 343.0, "r²SCAN": 344.0, "PBEsol": 306.0, "LDA": 320.0, "HSE06": 338.0}, {"member": "Sc and Ga in the ratio 1:1", "r²SCAN+rVV10": 454.0, "r²SCAN": 454.0, "PBEsol": 413.0, "LDA": 433.0, "HSE06": 449.0}, {"member": "Sc and Y in the ratio 1:1", "r²SCAN+rVV10": 375.0, "r²SCAN": 376.0, "PBEsol": 337.0, "LDA": 353.0, "HSE06": 370.0}, {"member": "Y", "r²SCAN+rVV10": 358.0, "r²SCAN": 357.0, "PBEsol": 322.0, "LDA": 338.0, "HSE06": 350.0}, {"member": "Yb", "r²SCAN+rVV10": 371.0, "r²SCAN": 372.0, "PBEsol": 335.0, "LDA": 350.0, "HSE06": 371.0}, {"member": "Zn and Hf in the ratio 1:1", "r²SCAN+rVV10": 328.0, "r²SCAN": 328.0, "PBEsol": 294.0, "LDA": 307.0, "HSE06": 326.0}, {"member": "Zn and Ti in the ratio 1:1", "r²SCAN+rVV10": 382.0, "r²SCAN": 382.0, "PBEsol": 345.0, "LDA": 359.0, "HSE06": 383.0}], "agreement": {"margin": 10.0, "all methods": {"on_each_member's_sign": {"agree": 16, "disagree": 0}, "on_each_pair's_order": {"agree": 93, "disagree": 0, "too_close_to_tell": 27}}, "r²SCAN against r²SCAN+rVV10": {"on_each_member's_sign": {"agree": 16, "disagree": 0}, "on_each_pair's_order": {"agree": 95, "disagree": 0, "too_close_to_tell": 25}, "mean_difference": 0.0625, "mean_absolute_difference_as_percent_of_the_mean_size": 0.2, "mean_absolute_difference_in_changes_between_members_as_percent_of_their_mean_size": 1.5}, "PBEsol against r²SCAN+rVV10": {"on_each_member's_sign": {"agree": 16, "disagree": 0}, "on_each_pair's_order": {"agree": 93, "disagree": 0, "too_close_to_tell": 27}, "mean_difference": -36.8, "mean_absolute_difference_as_percent_of_the_mean_size": 9.4, "mean_absolute_difference_in_changes_between_members_as_percent_of_their_mean_size": 8.5}, "LDA against r²SCAN+rVV10": {"on_each_member's_sign": {"agree": 16, "disagree": 0}, "on_each_pair's_order": {"agree": 93, "disagree": 0, "too_close_to_tell": 27}, "mean_difference": -20.9, "mean_absolute_difference_as_percent_of_the_mean_size": 5.3, "mean_absolute_difference_in_changes_between_members_as_percent_of_their_mean_size": 4.1}, "HSE06 against r²SCAN+rVV10": {"on_each_member's_sign": {"agree": 16, "disagree": 0}, "on_each_pair's_order": {"agree": 97, "disagree": 0, "too_close_to_tell": 23}, "mean_difference": -4.19, "mean_absolute_difference_as_percent_of_the_mean_size": 1.1, "mean_absolute_difference_in_changes_between_members_as_percent_of_their_mean_size": 4.3}}}]}